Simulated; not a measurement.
{"series": "Adsorption of light diatomic gases on α-cristobalite SiO₂(101) with 4.9 F per nm²", "what_changes": "the molecule", "about": "These values are gathered from the members' own records, and the series may have further members that aren't given here. A pair of members is compared in the methods that have both. The methods disagree on it if two put it in opposite orders, each by more than any stated margin, and it's otherwise too close to tell if one is within that margin. Signs are counted likewise. A percentage is null where the mean size is within the margin. Agreement between methods doesn't show that they're right.", "quantities": [{"quantity": "adsorption energy, in eV", "methods_and_checks": ["Plane-wave PAW DFT, with one adsorbate in a periodic slab's cell. A learned potential proposed the poses, r²SCAN+rVV10 relaxed the best, and the other functionals took its lowest structure, which they relaxed again on metals and left as it was elsewhere, so another form may be lower in them. Each value is for the lowest structure found in which the adsorbate stays whole, counted from the clean slab and the free adsorbate, and is negative for binding. A member that reacted in every start, or in effect in its lowest structure, is missing. Reactions weren't searched for and no barrier was calculated, so a member with no remark on a lower product may be only metastable too. Members can also differ in their cell, as each one's coverage shows, and unlike surfaces in their slab's thickness and in how fully they're ended."], "members": [{"member": "H2", "note": "0.6 per nm²; no bond to the surface; its class is unchecked against measurements", "r²SCAN+rVV10": -0.07, "rev-vdW-DF2": -0.07, "RPBE-D3": -0.09, "HSE06-D3": -0.08, "ωB97M-V": -0.08}, {"member": "N2", "note": "0.6 per nm²; no bond to the surface; its class is unchecked against measurements", "r²SCAN+rVV10": -0.14, "rev-vdW-DF2": -0.12, "RPBE-D3": -0.14, "HSE06-D3": -0.15, "ωB97M-V": -0.14}, {"member": "CO", "note": "0.6 per nm²; no bond to the surface; its class is unchecked against measurements", "r²SCAN+rVV10": -0.16, "rev-vdW-DF2": -0.14, "RPBE-D3": -0.15, "HSE06-D3": -0.17, "ωB97M-V": -0.16}, {"member": "NO", "note": "0.6 per nm²; no bond to the surface; its class is unchecked against measurements", "r²SCAN+rVV10": -0.18, "rev-vdW-DF2": -0.14, "RPBE-D3": -0.13, "HSE06-D3": -0.15, "ωB97M-V": -0.17}, {"member": "O2", "note": "0.6 per nm²; no bond to the surface; its class is unchecked against measurements", "r²SCAN+rVV10": -0.15, "rev-vdW-DF2": -0.1, "RPBE-D3": -0.1, "HSE06-D3": -0.09, "ωB97M-V": -0.13}], "agreement": {"margin": 0.05, "all methods": {"on_each_member's_sign": {"agree": 5, "disagree": 0}, "on_each_pair's_order": {"agree": 1, "disagree": 0, "too_close_to_tell": 9}}, "rev-vdW-DF2 against r²SCAN+rVV10": {"on_each_member's_sign": {"agree": 5, "disagree": 0}, "on_each_pair's_order": {"agree": 2, "disagree": 0, "too_close_to_tell": 8}, "mean_difference": 0.026, "mean_absolute_difference_as_percent_of_the_mean_size": 18.6, "mean_absolute_difference_in_changes_between_members_as_percent_of_their_mean_size": null}, "RPBE-D3 against r²SCAN+rVV10": {"on_each_member's_sign": {"agree": 5, "disagree": 0}, "on_each_pair's_order": {"agree": 1, "disagree": 0, "too_close_to_tell": 9}, "mean_difference": 0.018, "mean_absolute_difference_as_percent_of_the_mean_size": 18.6, "mean_absolute_difference_in_changes_between_members_as_percent_of_their_mean_size": null}, "HSE06-D3 against r²SCAN+rVV10": {"on_each_member's_sign": {"agree": 5, "disagree": 0}, "on_each_pair's_order": {"agree": 3, "disagree": 0, "too_close_to_tell": 7}, "mean_difference": 0.012, "mean_absolute_difference_as_percent_of_the_mean_size": 17.1, "mean_absolute_difference_in_changes_between_members_as_percent_of_their_mean_size": null}, "ωB97M-V against r²SCAN+rVV10": {"on_each_member's_sign": {"agree": 5, "disagree": 0}, "on_each_pair's_order": {"agree": 3, "disagree": 0, "too_close_to_tell": 7}, "mean_difference": 0.004, "mean_absolute_difference_as_percent_of_the_mean_size": 5.7, "mean_absolute_difference_in_changes_between_members_as_percent_of_their_mean_size": null}}}]}